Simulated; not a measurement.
{"reaction": "MoOF4 + Si(OSiH3)3 → MoF4 + Si(O)(OSiH3)3", "site": "Si(OSiH3)3 stands for an E′ centre, which is a threefold Si with an unpaired electron. The surface is silica.", "what": "Abstraction. It breaks Mo–O, and makes Si–O.", "about": "In area-selective deposition, unwanted growth often starts at a few sites or flaws of the surface that should stay bare. This is one first reaction at such a site, of a precursor, a fragment of one, an inhibitor, a co-reactant or a by-product. The second reactant is a small molecule that stands for one site of a surface, and its other groups only cap the bonds that would go on into the solid. It's free in the gas, so it lacks the solid's stiffness, crowding and neighbouring sites, and a cap that bends round and binds can set a value or a trend. Each molecule is taken as a monomer, though some dimerise, as many of Al's do. The entropies and rates are those of two free molecules, so they don't give a chance of sticking to a surface. The reaction was listed by rule, so the same pair may react faster in another way, and its molecules may never have been made. A complex may be held by a cap, and needn't be the lowest. Formulas show which atoms were joined at the start, and no multiple bonds.", "method": {"program": "PySCF 2.15.1, in Gaussian basis sets with density fitting. Elements beyond Kr have scalar-relativistic core potentials, and lighter ones no relativity.", "search": "The learned potential OrbMol-v2 searched each molecule's shapes, conformers and spins. It sought the path from random guesses with the bonds half made, and by drawing the free molecules together, and followed each saddle down on both sides. Isomers of one complex are taken to interconvert freely.", "structures": "The lowest few forms of each molecule and the lowest path's saddles were relaxed in ωB97X-D3(BJ), in def2-TZVP with def2-SVP on C and H. So were that path's intermediates, and the reactants' complex and the deepest one where the potential binds them by over 34 kJ/mol, in one whole spin. That functional also gave the harmonic vibrations (by finite differences), the dipoles, the Mayer bond orders and the Hirshfeld charges, whose free atoms are spherical, spin-restricted Hartree–Fock ones.", "energies": "Single points on those structures in def2-TZVPD, with no counterpoise correction. ωB97M-V is the main method, and each molecule has the spin that is lowest in it. Open shells are unrestricted, and so is a singlet saddle, pair's complex or molecule with a partly filled d shell, where ωB97X-D3(BJ) finds that lower. Those states were tested for stability only in that functional, from which the others start. The d⁰ molecules of Cr, Ru and Os were tested too, unless a doubt says otherwise, but are taken as open shells only where all four functionals prefer that by 8 kJ/mol or more, since exact exchange favours it. Other singlet molecules are restricted and untested. r²SCAN has no exact exchange, and usually puts barriers too low. Spin–orbit coupling is left out, but for the levels of free O, OH and halogen atoms, which are from separate first-order PBE0 runs in our DFT code.", "CCSD(T)": "On restricted Hartree–Fock orbitals with a frozen core, in def2-TZVPP, plus MP2's change on going to def2-QZVPP. It isn't extrapolated to a complete basis. Transition metals' outer s and p shells, and the d shells of Ga to Br and In to I, are correlated in these valence bases with no counterpoise correction, which overbinds their saddles and complexes (by up to 26 kJ/mol, or 39%, in a few tests in MP2).", "thermal_terms": "Ideal gases at 1 bar, of rigid rotors with unscaled harmonic vibrations, each in one conformer. The entropy of modes under about 100 cm⁻¹ is damped by Grimme's formula. All the methods share these terms."}, "known_errors": ["Against measurements on small molecules, ωB97M-V missed three of our five marks. Its reaction enthalpies are off by 7 kJ/mol on average (8%) in 27 cases with no transition metal, which passed, and by 20 (24%) in 14 with one, which missed. Its 16 rates of abstraction are off threefold on average, which passed. Its 12 other rates are off twentyfold, and their changes between like cases by 106%, which missed. The worst are its only two of transition metals: Ti(NMe2)4 with NH3 is ten million times too slow, for no known reason, and Fe(CO)4 with H2, which changes spin, 20,000 times too fast. Its 20 activation energies are off by 7 kJ/mol (42%), which missed. In that order CCSD(T), which lacks that Ti case, is off by 6%, 16%, elevenfold, eightfold and 21%. Four more cases have no calculated rate. Nearly all the rates are of silanes and germanes, and none is of Mo, W, Ru, Rh or Ir, nor of an exchange between centres, a silylation, an addition to an oxo or a transfer of O.", "In 47 random cases with a rate, most of them small, a separate search from other random starts gave one over ten times higher in 1 (2%), by 300,000 times, and over ten times lower in 2.", "DFT refines only the potential's lowest saddle for a stage, unless that fails. ", "No site's model was checked against a measurement on a surface. So a small difference between two sites may be chance."], "molecules": {"MoOF4": {"spin": "singlet", "reacting_bonds": ["Mo–O 1.63 Å, order 2.07"], "charges_e": ["Mo +1.13"], "dipole_D": 0.24, "symmetry_number": 4}, "Si(OSiH3)3": {"spin": "doublet", "dipole_D": 0.33, "symmetry_number": 3}, "MoF4": {"spin": "triplet", "other_spins_over_it_kJ_mol": {"singlet, as one determinant that mixes spins (⟨S²⟩ is 0.99 in ωB97M-V), so the pure spin's gap can be twice this": {"ωB97M-V": 38.1, "PW6B95-D3(BJ)": 38.0, "PBE0-D3(BJ)": 41.0, "r²SCAN-D4": 48.9}}, "charges_e": ["Mo +1.01"], "dipole_D": 0.02, "symmetry_number": 12}, "Si(O)(OSiH3)3": {"spin": "doublet", "reacting_bonds": ["Si–O 1.67 Å, order 1.19"], "charges_e": ["Si +0.61"], "dipole_D": 1.33, "symmetry_number": 1}}, "reaction_enthalpy_at_298_K_kJ_mol": {"ωB97M-V": 38.2, "PW6B95-D3(BJ)": 58.9, "PBE0-D3(BJ)": 71.2, "r²SCAN-D4": 130.5, "CCSD(T)": 92.3, "range": "92.3 kJ/mol, 118% of their mean size", "signs": "agree"}, "of_which_zero_point_kJ_mol": -5.1, "reaction_entropy_at_298_K_J_mol_K": 39.6, "ωB97M-V_reaction_free_energy_at_1_bar_kJ_mol": {"100 °C": 23.8, "200 °C": 20.5, "300 °C": 17.2, "400 °C": 13.9}, "paths": [{"whole_spin": "doublet", "tries": 372, "path": "The lowest found, which DFT didn't confirm whole, so it has no rate. A lower one may exist.", "another_search": "Those tries were in two searches, of which the other found no path.", "stages": [{"no_saddle_in_DFT": "On the potential the free reactants can fall together into an intermediate with both the old and the new bonds with no barrier. ωB97X-D3(BJ) single points at 18 places on that approach, from +6 to -323 kJ/mol over those molecules in their lowest spins, rise by 10 kJ/mol, so there may be a barrier of up to about that, but a search from their top found no saddle of this reaction."}, {"no_saddle_in_DFT": "The potential has one between an intermediate with both the old and the new bonds and the products' complex. DFT converged no saddle from it.", "electronic_energy_of_the_potentials_saddle_over_the_free_reactants_kJ_mol": {"ωB97M-V": 66.6, "PW6B95-D3(BJ)": 83.9, "PBE0-D3(BJ)": 96.8, "r²SCAN-D4": 154.4, "range": "87.8 kJ/mol, 87% of their mean size", "signs": "agree"}}], "lowest_complexes_found": [{"what": "an intermediate with both the old and the new bonds", "enthalpy_over_the_free_reactants_at_298_K_kJ_mol": {"ωB97M-V": -313.3, "PW6B95-D3(BJ)": -299.6, "PBE0-D3(BJ)": -280.3, "r²SCAN-D4": -247.3, "range": "66.0 kJ/mol, 23% of their mean size", "signs": "agree"}, "entropy_at_298_K_J_mol_K": -190.3, "parting": ["Mo–O 1.78 Å, order 1.13"], "forming": ["Si–O 1.70 Å, order 0.90"], "charge_on_the_first_reactants_atoms_e": -0.22, "spin_on_them": 1.0}]}], "doubts": ["Some of these results are doubtful; see the notes after them."], "notes_on_the_results": {"doubts": ["The pair has a bound form at -313 kJ/mol in ωB97M-V, far under both the free reactants and the products. Unless only a cap holds that, the molecule may stay on the site instead, or react in another way.", "On the potential the doublet saddle's descent towards the products stops in a strained form, about 44 kJ/mol over them. The way between the two wasn't sought, so the barrier may be higher.", "At 100 °C and 1 bar a complex's free energy in ωB97M-V is 242 kJ/mol under both the free reactants' and the products'. So once collisions have cooled it the pair can be held there."]}, "run_times": ["search over shapes, conformers and spins, with the learned potential OrbMol-v2, 4 runs (5 to 17 atoms): 22 to 60 s each on 4 vCPUs (AMD EPYC, Intel Xeon).", "ωB97X-D3(BJ) relaxations and vibrations, and single points in four functionals, in PySCF, 2 runs (6 to 16 atoms): 175 to 1,794 s each on 8 vCPUs (AMD EPYC).", "ωB97X-D3(BJ) relaxations and vibrations, and single points in four functionals, in PySCF, 2 runs (5 to 17 atoms): 743 to 2,027 s each on 16 vCPUs (AMD EPYC, Intel Xeon).", "search for a reaction's path, with the learned potential OrbMol-v2, 2 runs (22 atoms): 650 to 1,025 s each on 16 vCPUs (AMD EPYC).", "ωB97X-D3(BJ) relaxation of a complex, its vibrations, and single points in four functionals, in PySCF, 4 runs (22 atoms): 6,744 to 11,199 s each on 32 vCPUs (AMD EPYC, Intel Xeon).", "ωB97X-D3(BJ) single points along a path, and a saddle search from its top, in PySCF (22 atoms): 14,945 s on 32 vCPUs (AMD EPYC).", "a saddle search in PySCF, with no result as it passed its time limit: 60,004 s on 32 vCPUs (AMD EPYC).", "ωB97X-D3(BJ) saddle search and vibrations, and single points in four functionals, in PySCF (22 atoms): 53,109 s on 60 vCPUs (Intel Xeon).", "CCSD(T) in a triple-zeta basis, and MP2 in that and a quadruple-zeta one, in PySCF, 2 runs (5 to 6 atoms): 485 to 1,399 s each on 8 vCPUs (AMD EPYC).", "CCSD(T) in a triple-zeta basis, and MP2 in that and a quadruple-zeta one, in PySCF, 2 runs (16 to 17 atoms): 6,995 to 15,304 s each on 32 vCPUs (AMD EPYC)."]}